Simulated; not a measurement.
{"material": "I4₁md NbP(001) on Fm-3m PbTe(100)", "family": "metals on semiconductors and insulators", "design": {"substrate": "PbTe", "film": "NbP", "fit": 1}, "method": "One abrupt interface between two stoichiometric slabs in vacuum, at 0 K, with the film strained to the substrate. The bulk runs that line the slabs up are on that build too, but HSE06's edges are from an earlier one, and keep the places that they have there against the middle of r²SCAN+rVV10's gap. Indices are on the axes of each space group's standard setting. Each crystal was relaxed beforehand in r²SCAN+rVV10 in VASP. The learned potential PET-MAD ranked its faces and endings, and with D3 chose the arrangement, and but for magnetic metals and some other magnets set the film's thinning and inner displacements and each slab's far face, which DFT holds as they are. On earlier builds of our DFT code (PAW, 480 eV, dipole correction), r²SCAN+rVV10 first relaxed up to 6 Å on each side of the interface, and the same atoms of each slab alone, for up to three pairs of endings. The reported pair is the one that then had the highest work of separation less the cost of its two cuts, which is the potential's less what the bare slabs gain in DFT. The (001) of NbP is cut with its metal outermost. Wherever its bare slab's outer plane isn't yet wholly of P, the method starts that slab again with its outer bilayer slid and turned over, so that each Nb lies over an atom of P in the next bilayer, and each P over one of Nb. The film is then joined to the substrate again. PET-MAD, with D3, tries 48 placings of the two relaxed slabs as rigid bodies, and r²SCAN+rVV10 relaxes the best. That cell ends 0.18 J/m² above the first, so the first is reported. In the reported joined cell, NbP's outer plane is still wholly of Nb. The other bare slab is the search's own, and may not be its lowest. Band edges are those of the unstrained bulk crystals in HSE06, plus any spin–orbit shift, lined up by the atoms' potentials in each slab's middle, and followed to the interface along any field there. The spin–orbit shifts of PbTe are HSE06's own, on that build. They're how far the whole zone's edges move, against the mean potential, when the coupling is turned on.", "check_against_measurements": {"summary": "The barriers were compared with published measurements on 249 pairs, whatever face was measured and with a pair's two barriers related by its measured gap, and were 0.45 eV off for electrons and 0.53 for holes (root mean square), with the largest misses on wide gaps. Their differences between two substrates under one metal beat predicting none, though for electrons only narrowly without the gaps of over 5 eV, but those between two metals on one substrate didn't: they were 0.44 eV off against 0.38, though 70% of those measured at 0.2 eV or more had the right sign. The works were compared with those of 62 pairs, mostly from liquid drops on ceramics or glass and then raised by 28% (the median by which the solid metals' calculated surface energies exceed their liquids' measured surface tensions), and were 0.76 J/m² too high on average, most of all on nitrides, SiC and diamond, and their differences were worse than predicting none (1.04 against 0.54 J/m²). The dipole is unchecked. Where two metals' barriers were calculated to differ by 0.65 eV or more, the measured difference was typically a third of that, so a ranking of metals is the calculation's, and may not hold in real contacts. The 25 electron barriers that were calculated at 0.6 eV or less, with 1.5 eV or more for holes, were 0.5 eV too low on average. About a fifth of the library was added after this comparison: most of its magnets, ordered alloys and semimetals, every crystal of over 24 atoms, and those with Pr, Nd or a noble gas. Eleven electron barriers with those metals, seven of them Cr's, were then 0.77 eV off, or 0.43 without Cr on BN, which was 2.2 eV too low. Three more were stopped unfinished.", "properties": {"electron barrier": {"bar": "missed, with an error in a change of substrate of 0.63 eV, against a bar of 0.40 and 1.31 for predicting no change", "least_change_taken_as_resolved": "0.65 eV"}, "hole barrier": {"bar": "missed, with an error in a change of substrate of 0.80 eV, against a bar of 0.40 and 1.71 for predicting no change", "least_change_taken_as_resolved": "0.8 eV"}}, "failed": {"a barrier's change between two metals on one substrate": "an error of 0.44 eV, against a bar of 0.40 and 0.38 for predicting no change", "work of separation": "an error in a change of 1.04 J/m², against a bar of 0.45 and 0.54 for predicting no change"}}, "known_limit": "Against measurements of liquid metals on crystals with a gap, this method's works of separation did worse than predicting no change. They are those of ideal, clean faces, and can be many times the measured ones, above all on diamond, SiC and nitrides. Our DFT code often warns that a k-mesh, which is shifted off Γ, lacks the crystal's symmetry. For 107 bulk crystals with that warning, the HSE06 gaps were within 0.1 eV of VASP's. Its effect on the slabs is untested.", "warnings": ["Nothing tests how far the two crystals would react in time, or whether this interface could be grown. Other faces, endings or oxygen contents can give very different values."], "caution": "Some of these results are doubtful; see the notes after them.", "substrate": {"formula": "PbTe", "space_group": "Fm-3m", "lattice_lengths_A": [6.508, 6.508, 6.508], "face": "(100)", "cells_in_the_ending": 1, "outer_planes_before_relaxing": "PbTe, PbTe at 3.3 Å", "on_the_relaxed_bare_face": "each element's outermost atom lies at a depth of 0.0 Å for Te and 0.2 Å for Pb", "hse06_gap_eV": 0.2, "r2scan_rvv10_gap_without_spin_orbit_coupling_eV": 1.03, "spin_orbit_coupling_included": true, "bare_ionisation_energy_eV": 4.72, "bare_electron_affinity_eV": 4.52}, "film": {"formula": "NbP", "space_group": "I4_1md", "lattice_lengths_A": [3.334, 3.334, 11.399], "face": "(001)", "cells_in_the_ending": 1, "outer_planes_before_relaxing": "Nb, P at 0.9 Å, Nb at 2.8 Å", "on_the_relaxed_bare_face": "each element's outermost atom lies at a depth of 0.0 Å for P and 0.9 Å for Nb", "note": "The lattice lengths are the unstrained crystal's, and the bare levels the strained film's.", "bare_work_function_eV": 4.58}, "fit": "2 cells of NbP(001) on 1 of PbTe(100), with [110] along [011], in 21.2 Å² and 34 atoms; the film is strained by −2.4% and −2.4% in the plane and +2.3% along its normal", "values": {"electron_barrier_eV": 0.0, "hole_barrier_eV": 0.2, "work_of_separation_J_per_m2": 0.95, "shortest_distance_across_A": 2.87, "interface_dipole_eV": 0.06}, "standard_errors": {}, "definitions": {"electron_barrier_eV": "The substrate's conduction edge less the Fermi level.", "hole_barrier_eV": "The Fermi level less the substrate's valence edge.", "work_of_separation_J_per_m2": "The energy to part the interface into two relaxed slabs, with the film still strained.", "shortest_distance_across_A": "The shortest distance between an atom of the substrate and one of the film.", "interface_dipole_eV": "How far joining raises the film's levels against the substrate's, from where a common vacuum level puts them."}, "search": ["the learned potential PET-MAD, with D3's dispersion, relaxed 32 placings, and has a work of separation of 2.40 J/m² for this one, against its own bare slabs", "PbTe ends, before relaxing and in one cell of its face, in PbTe, PbTe at 3.3 Å", "NbP ends, before relaxing and in one cell of its face, in Nb, P at 0.9 Å, Nb at 2.8 Å"], "other_endings": [], "bonding": "shortest distance across 2.87 Å (Nb–Te, the film's atom first); contacts within 1.17 times their covalent radii and 0.7 Å of both atoms' shortest: Nb–Te 9.4 per nm² at 2.87–2.91 Å, Nb–Pb 9.4 per nm² at 3.18–3.22 Å", "structure": {"cell_A": [[4.602, 0.0, 0.0], [0.0, 4.602, 0.0], [0.0, 0.0, 48.0]], "symbols": "Pb Te Pb Te Pb Te Pb Te Pb Te Pb Te Pb Te P Nb P Nb P Nb P Nb P Nb P Nb P Nb P Nb P Nb P Nb", "substrate_atoms": 14, "positions_from_the_learned_potential_A": [[4.6, 0.01, 6.79], [2.3, 2.3, 6.64], [2.3, 2.3, 9.76], [4.6, 4.6, 9.86], [0.0, 0.0, 13.16], [2.3, 2.3, 13.16], [2.3, 2.3, 16.41], [0.0, 0.0, 16.41], [0.0, 0.0, 19.66], [2.3, 2.3, 19.66], [2.29, 2.55, 22.97], [4.59, 0.03, 22.78], [2.32, 3.38, 26.21], [4.56, 1.18, 26.47], [0.96, 0.13, 41.36], [0.96, 2.43, 40.41], [2.11, 1.29, 38.46], [2.11, 3.59, 37.46], [0.96, 2.44, 35.55], [0.95, 0.14, 34.56], [4.41, 1.29, 32.65], [4.41, 3.59, 31.66], [0.96, 0.13, 29.74], [0.96, 2.43, 28.84], [3.26, 2.44, 41.36], [3.26, 0.13, 40.41], [4.41, 3.59, 38.46], [4.41, 1.29, 37.46], [3.26, 0.14, 35.55], [3.26, 2.44, 34.56], [2.1, 3.59, 32.65], [2.11, 1.29, 31.65], [3.25, 2.45, 29.73], [3.27, 0.14, 28.82]], "relaxed_positions_A": [[4.6, 0.01, 6.79], [2.3, 2.3, 6.64], [2.3, 2.3, 9.76], [4.6, 4.6, 9.86], [0.0, 0.0, 13.16], [2.3, 2.3, 13.16], [2.3, 2.3, 16.41], [0.0, 0.0, 16.41], [0.0, 0.0, 19.66], [2.3, 2.3, 19.66], [2.27, 2.38, 22.77], [4.58, -0.04, 22.81], [2.26, 3.48, 26.1], [4.54, 1.26, 26.49], [0.98, 0.14, 41.46], [0.98, 2.45, 40.51], [2.13, 1.3, 38.57], [2.13, 3.6, 37.56], [0.98, 2.45, 35.65], [0.98, 0.15, 34.67], [4.43, 1.3, 32.74], [4.43, 3.6, 31.73], [0.98, 0.15, 29.81], [0.99, 2.46, 28.88], [3.28, 2.45, 41.46], [3.28, 0.14, 40.51], [4.43, 3.6, 38.57], [4.43, 1.3, 37.56], [3.28, 0.15, 35.65], [3.28, 2.45, 34.67], [2.13, 3.6, 32.73], [2.13, 1.3, 31.73], [3.28, 2.45, 29.81], [3.27, 0.14, 28.85]], "largest_force_eV_per_A": 0.025}, "notes_on_the_results": {"warnings": ["Spin–orbit coupling may close or invert PbTe's gap, so its edges may be out by a few tenths of an eV.", "The joined cell has rearranged, moving an atom of Te in PbTe by 2.6 Å, and another search could end elsewhere.", "Alone, the slab of NbP has rearranged, moving an atom of Nb by 2.0 Å. Its bare levels are that slab's, and the work is measured against it.", "The new slab is one more start, and not a search of the face's reconstructions, and the second joined cell is one more placing. A lower joined cell would have a higher work, and could have another line-up and dipole. The comparison with measurements had each search's own bare slabs and joined cell, so it doesn't test a work that is found this way.", "The comparison with measurements had no search of the whole zone, and took every spin–orbit shift from r²SCAN, so it doesn't test how the edges of PbTe are found here."]}, "run_times": ["structure search with the learned potential PET-MAD and D3 (34 atoms): 63 s on 16 vCPUs (AMD EPYC).", "r²SCAN+rVV10 potentials and edges of a bulk crystal in our DFT code (2 atoms): 8 s on 16 vCPUs (Intel Xeon).", "HSE06 band edges of a bulk crystal in our DFT code (2 atoms): 7 s on 16 vCPUs (AMD EPYC).", "r²SCAN+rVV10 relaxation of a slab in our DFT code, 3 runs (14 to 34 atoms): 24 to 85 s each on 16 vCPUs (AMD EPYC, Intel Xeon).", "r²SCAN+rVV10 single point of a slab in our DFT code, 3 runs (14 to 34 atoms): 13 to 74 s each on 16 vCPUs (AMD EPYC).", "r²SCAN+rVV10 single point of a slab in our DFT code, 5 runs (14 to 34 atoms): 14 to 45 s each on 8 vCPUs (AMD EPYC, Intel Xeon).", "potentials and band edges of a bulk crystal in our DFT code, in r²SCAN+rVV10 (2 atoms): 5 s on 16 vCPUs (Intel Xeon).", "r²SCAN+rVV10 relaxation of a slab in our DFT code, 2 runs (20 to 34 atoms): 25 to 67 s each on 8 vCPUs (AMD EPYC).", "search of a film's placings with the learned potential PET-MAD and D3 (34 atoms): 37 s on 16 vCPUs (Intel Xeon).", "HSE06 band edges of PbTe, at listed points and over the zone, in our DFT code (2 atoms): 8 s on 16 vCPUs (AMD EPYC).", "HSE06 band edges of PbTe over the zone, without and with spin–orbit coupling, each started from r²SCAN, in our DFT code (2 atoms): 23 s on 16 vCPUs (Intel Xeon)."]}